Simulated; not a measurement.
{"film": "amorphous In–Ga oxide (In:Ga = 1:5)", "defect": "a doubly ionised oxygen vacancy", "series": "Oxygen vacancies in whole cells of amorphous In–Ga–Zn oxides, from film to film", "method": "Plane-wave PAW DFT in our DFT code, at the one k-point (¼, ¼, ¼) and at the film's own fixed lattice. r²SCAN found the structures, with the middle of a smooth cutoff at 330 eV in the searches and then at 540 eV. HSE06, DD-PBE0 and HISS are single points at those structures, at 510 eV. DD-PBE0 has 1/ε∞ = 0.298 of exact exchange, by the film's calculated ε∞, and HISS is a double range-separated hybrid. An even number of electrons was relaxed without spin, and then tested for a lower magnetic state in r²SCAN, but not in the hybrids. \"HSE06, relaxed\" has each structure converged again in HSE06. The search alone was at the k-point (½, ½, ½). A site is named by the metals about its O in the perfect film. A vacancy's site is the O's place that is left over when all O are matched to those by the least movement. The vacancy was relaxed at every O, and again with each near O halfway into it. Further starts came from a learned potential, which relaxed nine hard shakes at every O, and annealed the 16 lowest sites for 16 ps at up to 900 K. The neutral vacancy was relaxed at every O and about the lowest ionised forms, with metals drawn together, but had no anneal of its own, which may raise the level. A neutral form counts only if it keeps its electrons, though one that gives them to the conduction band may lie lower. A minimum or a hop wasn't kept if its atoms that move over 0.5 Å (16 or more, for a neutral form) form a chain across the cell, and so join their own images. A glass can relax for good when it's disturbed. So at low or limiting minima the defect was undone and the film relaxed, and any gain of over 0.05 eV was added back there, and at each minimum that is nearer to that film than to the first. That test can miss a gain, so a low site may still owe some of its depth to one. It can also find a gain that a form hadn't taken, which puts that form too high. A vacancy's O was put back in its own place and in other holes, 24 of them for the lowest sites. Hops between those minima were then tried in rounds, the likeliest to carry the flow first, by nudged elastic bands, and each saddle was converged and relaxed down both sides. It gets the lesser of their gains, and lies no lower than either. A converged elastic band also joins its own ends, at its top, and a low one that failed to was run longer, with twice the images. A band can step over a narrow saddle or a gain, or pass through a minimum or a hop that spans the cell, and so may join its ends too low. A minimum's chain across the cell was counted from the first film. But once the search had ended, up to two refused minima of charge +2 were tested further, if they lay over 0.05 eV under the lowest and had no chain as counted from a film that had relaxed for good. Each was kept if it stayed that low after more tests for a gain, and also after allowing for its change against plain vacancies in a cell four times as large. A gain that those tests found was also added back at any kept minimum that is nearer to its film than to every earlier one. The long-range barrier is the top of the lowest way that was found from a site to its own periodic image, over the cell's lowest site, without the zero-point energy. The diffusivity D is that of one defect in equilibrium on the whole periodic network, as the mean of three axes. The search aims at the lowest way in any direction, so D is often that of one channel, which repeats from cell to cell. Rates are from harmonic transition-state theory with quantum modes and no thermal expansion, times Skodje and Truhlar's tunnelling factor for a parabolic barrier. A prefactor is one saddle's rate divided by exp(−barrier/kT), so it includes the zero-point energy, which the barrier leaves out. Every method's rate has r²SCAN's prefactor, in which any other mode within 15 cm⁻¹ of zero counts as 15. The modes are the whole cell's, at the search's settings. A site's share of the time includes its vibrations' free energy, and a rate from the lowest site counts only for that site's share. Only the sites and saddles that matter most were converged at 540 eV, and have their own hybrids and modes. The rest keep the search's energies, moved as those moved on average, though a hybrid can reorder them by a few tenths of an eV. A linear fit of ours, of the hybrids' energies to interatomic distances, then picked any further minima of charge +2 that a hybrid might put under the lowest, and up to three of those were converged too. One was passed over if it lay in another relaxed film, or if its own or a neighbour's undoing showed a gain in r²SCAN, or by that fit one of over half its depth in a hybrid. No value is the fit's. It also picked saddles to converge, where their assumed heights made a hybrid's way across seem too low or too high. A step's free energy is never taken as lower than that of either end. Where unconverged minima more than halved D in that way, the weightiest were converged too. A missed hop would make D too low, and a missed deeper site too high. A real film also has rarer and deeper sites than one cell, and other defects that trap, so fewer defects should move more slowly there. A formation energy has the Fermi level at the same method's conduction edge, with the atoms at rest, counts O from ½O₂ and H from ½H₂, and has Kumagai and Oba's correction for a charge's images, as the mean over the cell's converged structures at that charge. The level is the Fermi level at which the lowest forms that were found at the two charges tie, wherever they lie in the cell. It's counted from that edge, so one in the gap is negative. D is the vacancy's, as the net flow of O that it carries, and not a tracer's. D at the edge is for the Fermi level at the conduction edge, if the ionised vacancy freely becomes the cell's lowest neutral one, which is assumed not to move. That one's hops would raise it, and a lower neutral form would lower it. It leaves out the charge +1, and the change in vibrations between those two. In, Ga and Zn count as bonded to O within 2.65, 2.35 and 2.5 Å, and to H within 2.45, 2.2 and 2.25. A bond to O is broken or made if it passes that by 0.15 Å on both sides.", "film's_making": "The film is modelled by 8 cubic, periodic and stoichiometric cells of 180 atoms, with no surface and no hydrogen of their own. A learned potential cooled each from a melt, at 10 K/ps from 1,900 to 700 K, at no pressure. r²SCAN relaxed the cells to zero pressure, though a cube keeps a shear stress of about 1 GPa, and aged them: it put a vacancy (neutral, and +2) or a proton at each O, or a hydride beside each metal atom, relaxed, undid that and relaxed again, and kept any form that was over 0.04 eV lower with no O–O or metal–metal bond. A wider search can still find lower ones. A sputtered or ALD film isn't made so, and its structure may differ.", "known_errors": "An ionised vacancy's change fills much of so small a cell, so one cell's figures are rough. In six cells of different compositions, r²SCAN's search went on with more starts at every O, about 65% more hops and a longer anneal at 1,000 K. That found a lower way across in three, by 0.10 to 0.32 eV, and moved the barrier by 0.13 eV (root mean square; 9%) and D at 300 °C by 0.9 of a decade. In 12 cells the lowest site and the two weightiest saddles were converged again in a cell eight times as large, in r²SCAN at the lower cutoff and with no new search. The heights of 19 saddles moved by 0.27 eV (root mean square; 19% of the mean barrier), and by up to 0.8, while 5 didn't converge. None of those cells was of lowered density. A minimum that is nearer to several relaxed films than to the first takes the greatest of their gains, which may be too much. At the search's own sites every method takes r²SCAN's gain, which the lowest has in about a third of the cells. Some of a site's depth in a hybrid may be a gain of the film's that r²SCAN lacks. The remaining tests were of single hops in such films. At the full cutoff and with opposite finite differences, 12 hops' r²SCAN prefactors moved by 0.08 of a decade (root mean square; 20%), but the harmonic approximation itself wasn't tested. At the same structures, 31 r²SCAN barriers differed in VASP by 0.05 eV (root mean square; 6%). Against the RPA at the same structures, 36 barriers of defects with H were on average 12% lower in r²SCAN, and 7 to 8% in HSE06 and DD-PBE0, while HISS's scattered by 12%. For 24 of bare vacancies, the root mean square difference was 5% in HSE06 and DD-PBE0, 10% in r²SCAN and 14% in HISS.", "lab_check": "We found no measured barrier or rate that is known to be this defect's, so these values are unchecked. Models of films' anneals and transistors' drift that were built on like calculations have missed their tests against measurements.", "cell": {"name": "cell 6", "atoms": "In12 Ga60 O108", "side_Å": 13.13, "film's_density_g/cm³": 5.5, "defects_per_cm³": "4e+20"}, "search": "819 relaxations and 630 tried hops gave 599 minima and 288 saddles that were kept. Of those, 7 sites and 13 tops were converged at 540 eV and kept, which in r²SCAN at 300 °C have 98% of the defect's time and 84% of the resistance. The main ones are given.", "lowest_sites": [{"site": "O 138 (Ga2)", "film's_change": {"furthest_move": "Ga by 1.27 Å", "move_over_0.5_Å": "3 Ga, 1 In and 4 O", "bonds_broken": "2 In–O and 2 Ga–O", "bonds_made": "3 In–O and 4 Ga–O"}, "over_the_lowest_eV": {"r²SCAN": 0.0, "HSE06": 0.0, "DD-PBE0": 0.0, "HISS": 0.0, "HSE06, relaxed": 0.0}, "share_of_the_defect's_time_in_r²SCAN": {"100 °C": "84%", "400 °C": "53%"}, "notes": ["Here or in a minimum beside it the film itself has relaxed for good, for which 0.23 eV, from the search, was added to every method's energy."]}, {"site": "O 138 (Ga2)", "film's_change": {"furthest_move": "Ga by 1.28 Å", "move_over_0.5_Å": "3 Ga, 2 In and 5 O", "bonds_broken": "4 In–O and 2 Ga–O", "bonds_made": "4 In–O and 5 Ga–O"}, "over_the_lowest_eV": {"r²SCAN": 0.04, "HSE06": 0.02, "DD-PBE0": 0.02, "HISS": 0.02, "HSE06, relaxed": 0.02}, "share_of_the_defect's_time_in_r²SCAN": {"100 °C": "10%", "400 °C": "11%"}, "notes": ["Here or in a minimum beside it the film itself has relaxed for good, for which 0.23 eV, from the search, was added to every method's energy."]}], "lowest_way_across_in_r²SCAN": {"steps": 10, "sites": "O 93 (Ga2), O 155 (Ga3), O 138 (Ga2), O 168 (Ga3), O 93 (Ga2)"}, "limiting_steps": [{"step": "the film rearranges about the defect", "top": "a shallow minimum, from which the path falls with no saddle", "sites": ["Ga2"], "O_moves_Å": 1.55, "film's_change": {"furthest_move": "O by 1.55 Å", "move_over_0.5_Å": "4 O", "bonds_broken": "3 Ga–O", "bonds_made": "4 Ga–O"}, "moving_O's_metals": "Ga at 1.81 Å (4 O), Ga at 1.89 Å (4 O), Ga at 2.17 Å (5 O)", "atoms_within_3.5_Å_of_the_moving_O_xyz": "O 0.00 0.00 0.00; Ga 1.27 0.91 -0.90; Ga -0.99 0.94 1.31; Ga 0.66 -1.52 1.40; O -0.23 -0.31 2.46; O 1.65 2.26 0.28; O -0.27 -2.77 0.46; O 2.64 -0.42 -1.34; O -2.20 -0.57 -2.11; O 0.75 1.64 -2.55; O 2.47 -1.23 1.47; O -2.86 0.59 1.18; O -0.93 2.81 1.35", "over_the_lowest_site_eV": {"r²SCAN": 1.95, "HSE06": 1.94, "DD-PBE0": 1.95, "HISS": 1.98, "HSE06, relaxed": 1.91}, "share_of_the_network's_resistance_in_r²SCAN": {"100 °C": "24%", "400 °C": "22%"}, "sets_the_barrier_in": ["HSE06", "DD-PBE0"]}, {"step": "one O shifts, by under 1.5 Å", "top": "a shallow minimum, from which the path falls with no saddle", "sites": ["Ga2"], "O_moves_Å": 0.79, "film's_change": {"furthest_move": "O by 0.79 Å", "move_over_0.5_Å": "1 O", "bonds_broken": "1 Ga–O", "bonds_made": "1 Ga–O"}, "moving_O's_metals": "Ga at 1.81 Å (4 O), Ga at 1.82 Å (4 O), Ga at 2.13 Å (5 O)", "atoms_within_3.5_Å_of_the_moving_O_xyz": "O 0.00 0.00 0.00; Ga -1.40 -0.51 -1.02; Ga 1.12 -1.34 0.52; Ga 0.56 1.43 -1.48; O -0.37 0.18 -2.43; O -0.33 2.64 -0.43; O 1.67 1.60 1.41; O 0.90 -1.16 2.33; O 2.64 -0.76 -0.26; O -2.82 0.59 -0.61; Ga 0.76 0.65 2.86; O -2.03 -2.21 -0.75; O 0.96 -3.09 -0.14; Ga 3.06 1.04 0.30; O 2.37 1.72 -1.41; Ga 0.17 3.04 1.30; O -0.65 1.95 2.60", "over_the_lowest_site_eV": {"r²SCAN": 1.95, "HSE06": 1.94, "DD-PBE0": 1.95, "HISS": 1.98, "HSE06, relaxed": 1.91}, "share_of_the_network's_resistance_in_r²SCAN": {"100 °C": "23%", "400 °C": "17%"}}, {"step": "the film rearranges about the defect", "top": "a shallow minimum, from which the path falls with no saddle", "sites": ["Ga3", "Ga2"], "O_moves_Å": 1.5, "film's_change": {"furthest_move": "O by 1.50 Å", "move_over_0.5_Å": "7 O and 3 Ga", "bonds_broken": "5 Ga–O", "bonds_made": "1 In–O and 4 Ga–O"}, "moving_O's_metals": "Ga at 1.81 Å (4 O), Ga at 1.89 Å (4 O), Ga at 2.17 Å (5 O)", "atoms_within_3.5_Å_of_the_moving_O_xyz": "O 0.00 0.00 0.00; Ga 1.27 0.91 -0.90; Ga -0.99 0.94 1.31; Ga 0.66 -1.52 1.40; O -0.23 -0.31 2.46; O 1.65 2.26 0.28; O -0.27 -2.77 0.46; O 2.64 -0.42 -1.34; O -2.20 -0.57 -2.11; O 0.75 1.64 -2.55; O 2.47 -1.23 1.47; O -2.86 0.59 1.18; O -0.93 2.81 1.35", "over_the_lowest_site_eV": {"r²SCAN": 1.95, "HSE06": 1.94, "DD-PBE0": 1.95, "HISS": 1.98, "HSE06, relaxed": 1.91}, "share_of_the_network's_resistance_in_r²SCAN": {"100 °C": "12%", "400 °C": "12%"}, "sets_the_barrier_in": ["r²SCAN"]}, {"step": "O moves into the vacancy", "top": "a shallow minimum, from which the path falls with no saddle", "sites": ["Ga3", "Ga2"], "O_moves_Å": 1.53, "film's_change": {"furthest_move": "O by 1.53 Å", "move_over_0.5_Å": "8 O and 4 Ga", "bonds_broken": "7 Ga–O", "bonds_made": "5 Ga–O"}, "moving_O's_metals": "Ga at 1.81 Å (4 O), Ga at 1.89 Å (4 O), Ga at 2.17 Å (5 O)", "atoms_within_3.5_Å_of_the_moving_O_xyz": "O 0.00 0.00 0.00; Ga 1.27 0.91 -0.90; Ga -0.99 0.94 1.31; Ga 0.66 -1.52 1.40; O -0.23 -0.31 2.46; O 1.65 2.26 0.28; O -0.27 -2.77 0.46; O 2.64 -0.42 -1.34; O -2.20 -0.57 -2.11; O 0.75 1.64 -2.55; O 2.47 -1.23 1.47; O -2.86 0.59 1.18; O -0.93 2.81 1.35", "over_the_lowest_site_eV": {"r²SCAN": 1.95, "HSE06": 1.94, "DD-PBE0": 1.95, "HISS": 1.98, "HSE06, relaxed": 1.91}, "share_of_the_network's_resistance_in_r²SCAN": {"100 °C": "12%", "400 °C": "11%"}, "sets_the_barrier_in": ["HSE06, relaxed"]}, {"step": "the film rearranges about the defect", "top": "a saddle", "sites": ["Ga3"], "O_moves_Å": 1.22, "film's_change": {"furthest_move": "O by 1.22 Å", "move_over_0.5_Å": "3 O", "bonds_broken": "1 Ga–O"}, "moving_O's_metals": "Ga at 1.84 Å (4 O), Ga at 1.89 Å (4 O)", "atoms_within_3.5_Å_of_the_moving_O_xyz": "O 0.00 0.00 0.00; Ga -1.27 -0.71 -1.12; Ga 1.06 -1.54 0.29; O 0.22 -0.84 -2.26; Ga 0.95 0.85 -2.07; O 1.88 1.18 1.33; Ga 0.41 2.31 1.21; O 0.99 -1.60 2.12; O 2.66 -1.05 -0.40; O -2.75 0.35 -0.92; O -0.40 1.37 2.62; Ga 1.02 0.10 2.89; O -1.78 -2.44 -0.73; O -0.01 2.46 -2.19; O 2.60 1.40 -1.50; Ga 3.24 0.71 0.18; O -0.96 3.20 0.32", "imaginary_wavenumber_cm⁻¹": 78, "over_the_lowest_site_eV": {"r²SCAN": 1.9, "HSE06": 1.92, "DD-PBE0": 1.94, "HISS": 1.96, "HSE06, relaxed": 2.0}, "prefactor_from_r²SCAN's_lowest_site_THz": {"100 °C": 27.0, "200 °C": 26.0, "300 °C": 26.0, "400 °C": 26.0}, "share_of_the_network's_resistance_in_r²SCAN": {"100 °C": "1%", "400 °C": "3%"}, "sets_the_barrier_in": ["HISS"]}], "long-range_barrier_eV": {"r²SCAN": 1.95, "HSE06": 1.94, "DD-PBE0": 1.95, "HISS": 1.96, "HSE06, relaxed": 1.91}, "its_range_across_methods": {"eV": 0.05, "percent_of_their_mean": 3}, "that_barrier_plus_the_lowest_site's_formation_energy_eV": {"r²SCAN": 4.4, "HSE06": 4.71, "DD-PBE0": 5.76, "HISS": 5.73, "HSE06, relaxed": 4.74}, "plainly_relaxed_vacancies_over_the_lowest_site_in_r²SCAN_eV": {"least": 0.13, "median": 2.2}, "level_(+2/0)_between_the_lowest_forms,_from_the_conduction_edge_eV": {"r²SCAN": 0.02, "HSE06": -0.22, "DD-PBE0": -0.7, "HISS": -0.57, "HSE06, relaxed": -0.26}, "diffusivity": {"100 °C": {"log10_of_D_in_cm²/s": {"r²SCAN": -27.0, "HSE06": -27.0, "DD-PBE0": -27.1, "HISS": -27.4, "HSE06, relaxed": -26.7}, "range_in_decades": 0.6, "log10_of_D_at_the_edge": {"r²SCAN": -27.1, "HSE06": -32.9, "DD-PBE0": -46.1, "HISS": -42.7, "HSE06, relaxed": -33.6}}, "200 °C": {"log10_of_D_in_cm²/s": {"r²SCAN": -21.3, "HSE06": -21.4, "HISS": -21.8, "HSE06, relaxed": -21.2}, "range_in_decades": 0.6, "log10_of_D_at_the_edge": {"r²SCAN": -21.4, "HSE06": -26.0, "DD-PBE0": -36.4, "HISS": -33.8, "HSE06, relaxed": -26.6}}, "300 °C": {"log10_of_D_in_cm²/s": {"r²SCAN": -17.7, "HISS": -18.2, "HSE06, relaxed": -17.6}, "range_in_decades": 0.6}, "400 °C": {"log10_of_D_in_cm²/s": {"r²SCAN": -15.2, "HSE06": -15.3, "DD-PBE0": -15.3, "HISS": -15.7, "HSE06, relaxed": -15.2}, "range_in_decades": 0.5, "log10_of_D_at_the_edge": {"r²SCAN": -15.3, "HSE06": -18.4, "DD-PBE0": -25.7, "HISS": -24.0, "HSE06, relaxed": -18.8}}}, "Arrhenius_fit_of_D": {"activation_energy_eV": {"r²SCAN": 1.95, "HSE06": 1.94, "DD-PBE0": 1.96, "HISS": 1.94, "HSE06, relaxed": 1.93}, "log10_of_D0_in_cm²/s": {"r²SCAN": -0.6, "HSE06": -0.7, "DD-PBE0": -0.7, "HISS": -1.1, "HSE06, relaxed": -0.7}}, "notes": ["In the search, the defect was undone at 46 minima of charge +2, and gains of up to 0.23 eV were added back at 5 of all 599. Without that, r²SCAN's barrier in the search would be 2.18 eV and not 1.95.", "Of the minima that held D down, 1 was converged and kept."], "run_times": ["rough r²SCAN relaxations of a search, in our DFT code, 156 runs (180 atoms): 51 to 1,903 s each on 4 vCPUs (AMD EPYC, Intel Xeon).", "rough r²SCAN searches for saddles, from guesses or nudged elastic bands, with their descents, in our DFT code, 524 runs (179 atoms): 98 to 7,241 s each on 4 vCPUs (AMD EPYC, Intel Xeon).", "rough r²SCAN nudged elastic bands with twice the images, and their saddles and descents, in our DFT code, 5 runs (179 atoms): 1,385 to 2,883 s each on 8 vCPUs (Intel Xeon).", "rough r²SCAN searches for saddles, from guesses or nudged elastic bands, with their descents, in our DFT code, 90 runs (179 atoms): 87 to 2,915 s each on 8 vCPUs (AMD EPYC, Intel Xeon).", "rough r²SCAN relaxations of a search, in our DFT code, 22 runs (180 atoms): 56 to 737 s each on 8 vCPUs (AMD EPYC, Intel Xeon).", "r²SCAN relaxation and single point, in our DFT code, 10 runs (179 atoms): 259 to 567 s each on 8 vCPUs (AMD EPYC, Intel Xeon).", "single points in HSE06, DD-PBE0, HISS, with the search for lower states, in our DFT code, 19 runs (179 atoms): 40 to 66 s each on one H100.", "HSE06 relaxation and single point, in our DFT code, 10 runs (179 atoms): 21 to 29 s each on one H100.", "the whole cell's rough r²SCAN force constants, by finite differences, in our DFT code, 9 runs (179 atoms): 2,573 to 6,040 s each on 16 vCPUs (AMD EPYC, Intel Xeon).", "r²SCAN saddle search and single point, in our DFT code, 9 runs (179 atoms): 225 to 691 s each on 8 vCPUs (AMD EPYC, Intel Xeon).", "HSE06 saddle search and single point, in our DFT code, 9 runs (179 atoms): 28 to 61 s each on one H100.", "the whole cell's rough r²SCAN force constants, by finite differences, in our DFT code, 7 runs (179 atoms): 127 to 175 s each on one H100.", "the molecule O₂ in each method, in our DFT code (2 atoms): 52 s on one H200."]}